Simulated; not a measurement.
{"series": "Diffusion of Be along the Σ5 (310)[001] symmetric tilt boundary of metals", "what_changes": "the host", "about": "These values are gathered from the members' own records, and the series may have further members that aren't given here. A pair of members is compared in the methods that have both. The methods disagree on it if two put it in opposite orders, each by more than any stated margin, and it's otherwise too close to tell if one is within that margin. Signs are counted likewise. A percentage is null where the mean size is within the margin. Agreement between methods doesn't show that they're right.", "quantities": [{"quantity": "activation energy in the easiest direction, in eV", "methods_and_checks": ["r²SCAN forms and saddles in the DFT code, from a learned potential's search, with the other methods as single points on those structures, scaled to their own lattices. They're at 0 K, with one defect in a small periodic cell. Each activation energy counts from the lowest state in its own cell, so a boundary that binds the mover can have a higher one than the crystal and still carry more. H, B, C, N and O were made to travel only as interstitials. This sort missed its lab check, of activation energies in metals. Differences between guests in one metal were off by 0.41 eV, or 148% of their measured size. Differences between metals' self-diffusion were off by 0.50 eV, or 54% of their measured size. Most guests' measurements are of the triple product, which includes segregation, and were compared with the route's top over the guest in the perfect crystal. The median of three of our higher-energy boundaries stood for a polycrystal. Each was taken in its easiest direction, though a real polycrystal needs the harder ones too."], "members": [{"member": "Cu (fcc)", "r²SCAN": 0.79, "PBEsol": 0.77, "RPBE": 0.72}, {"member": "Mo (bcc)", "r²SCAN": 2.21, "PBEsol": 2.0, "RPBE": 1.98}, {"member": "Rh (fcc)", "r²SCAN": 1.5, "PBEsol": 1.68, "RPBE": 1.41}, {"member": "Ir (fcc)", "r²SCAN": 1.72, "PBEsol": 1.87, "RPBE": 1.65}], "agreement": {"margin": 0.05, "all methods": {"on_each_member's_sign": {"agree": 4, "disagree": 0}, "on_each_pair's_order": {"agree": 6, "disagree": 0}}, "PBEsol against r²SCAN": {"on_each_member's_sign": {"agree": 4, "disagree": 0}, "on_each_pair's_order": {"agree": 6, "disagree": 0}, "mean_difference": 0.025, "mean_absolute_difference_as_percent_of_the_mean_size": 9.0, "mean_absolute_difference_in_changes_between_members_as_percent_of_their_mean_size": 29.9}, "RPBE against r²SCAN": {"on_each_member's_sign": {"agree": 4, "disagree": 0}, "on_each_pair's_order": {"agree": 6, "disagree": 0}, "mean_difference": -0.115, "mean_absolute_difference_as_percent_of_the_mean_size": 7.4, "mean_absolute_difference_in_changes_between_members_as_percent_of_their_mean_size": 11.2}}}, {"quantity": "segregation energy of the lowest state, in eV (negative where it's bound)", "methods_and_checks": ["r²SCAN forms and saddles in the DFT code, from a learned potential's search, with the other methods as single points on those structures, scaled to their own lattices. They're at 0 K, with one defect in a small periodic cell. Each activation energy counts from the lowest state in its own cell, so a boundary that binds the mover can have a higher one than the crystal and still carry more. H, B, C, N and O were made to travel only as interstitials. This sort missed its lab check, of activation energies in metals. Differences between guests in one metal were off by 0.41 eV, or 148% of their measured size. Differences between metals' self-diffusion were off by 0.50 eV, or 54% of their measured size. Most guests' measurements are of the triple product, which includes segregation, and were compared with the route's top over the guest in the perfect crystal. The median of three of our higher-energy boundaries stood for a polycrystal. Each was taken in its easiest direction, though a real polycrystal needs the harder ones too."], "members": [{"member": "Cu (fcc)", "r²SCAN": -0.51, "PBEsol": -0.54, "RPBE": -0.51}, {"member": "Mo (bcc)", "r²SCAN": -1.16, "PBEsol": -1.07, "RPBE": -1.05}, {"member": "Rh (fcc)", "r²SCAN": -0.9, "PBEsol": -0.97, "RPBE": -0.88}, {"member": "Ir (fcc)", "r²SCAN": -0.93, "PBEsol": -1.0, "RPBE": -0.89}], "agreement": {"margin": 0.05, "all methods": {"on_each_member's_sign": {"agree": 4, "disagree": 0}, "on_each_pair's_order": {"agree": 5, "disagree": 0, "too_close_to_tell": 1}}, "PBEsol against r²SCAN": {"on_each_member's_sign": {"agree": 4, "disagree": 0}, "on_each_pair's_order": {"agree": 5, "disagree": 0, "too_close_to_tell": 1}, "mean_difference": -0.02, "mean_absolute_difference_as_percent_of_the_mean_size": 7.4, "mean_absolute_difference_in_changes_between_members_as_percent_of_their_mean_size": 26.3}, "RPBE against r²SCAN": {"on_each_member's_sign": {"agree": 4, "disagree": 0}, "on_each_pair's_order": {"agree": 5, "disagree": 0, "too_close_to_tell": 1}, "mean_difference": 0.0425, "mean_absolute_difference_as_percent_of_the_mean_size": 4.9, "mean_absolute_difference_in_changes_between_members_as_percent_of_their_mean_size": 17.7}}}, {"quantity": "activation energy in the easiest direction less the perfect crystal's, in eV", "methods_and_checks": ["r²SCAN forms and saddles in the DFT code, from a learned potential's search, with the other methods as single points on those structures, scaled to their own lattices. They're at 0 K, with one defect in a small periodic cell. Each activation energy counts from the lowest state in its own cell, so a boundary that binds the mover can have a higher one than the crystal and still carry more. H, B, C, N and O were made to travel only as interstitials. This sort missed its lab check, of activation energies in metals. Differences between guests in one metal were off by 0.41 eV, or 148% of their measured size. Differences between metals' self-diffusion were off by 0.50 eV, or 54% of their measured size. Most guests' measurements are of the triple product, which includes segregation, and were compared with the route's top over the guest in the perfect crystal. The median of three of our higher-energy boundaries stood for a polycrystal. Each was taken in its easiest direction, though a real polycrystal needs the harder ones too."], "members": [{"member": "Cu (fcc)", "r²SCAN": -1.01, "PBEsol": -1.12, "RPBE": -0.86}, {"member": "Mo (bcc)", "r²SCAN": -1.74, "PBEsol": -1.96, "RPBE": -1.74}, {"member": "Rh (fcc)", "r²SCAN": -1.5, "PBEsol": -1.68, "RPBE": -1.37}, {"member": "Ir (fcc)", "r²SCAN": -1.79, "PBEsol": -1.99, "RPBE": -1.64}], "agreement": {"margin": 0.05, "all methods": {"on_each_member's_sign": {"agree": 4, "disagree": 0}, "on_each_pair's_order": {"agree": 5, "disagree": 0, "too_close_to_tell": 1}}, "PBEsol against r²SCAN": {"on_each_member's_sign": {"agree": 4, "disagree": 0}, "on_each_pair's_order": {"agree": 5, "disagree": 0, "too_close_to_tell": 1}, "mean_difference": -0.177, "mean_absolute_difference_as_percent_of_the_mean_size": 11.8, "mean_absolute_difference_in_changes_between_members_as_percent_of_their_mean_size": 13.6}, "RPBE against r²SCAN": {"on_each_member's_sign": {"agree": 4, "disagree": 0}, "on_each_pair's_order": {"agree": 5, "disagree": 0, "too_close_to_tell": 1}, "mean_difference": 0.108, "mean_absolute_difference_as_percent_of_the_mean_size": 7.1, "mean_absolute_difference_in_changes_between_members_as_percent_of_their_mean_size": 18.2}}}, {"quantity": "activation energy of that mover's dilute flux in the easiest direction less the perfect crystal's, in eV (with the segregation energy counted)", "methods_and_checks": ["r²SCAN forms and saddles in the DFT code, from a learned potential's search, with the other methods as single points on those structures, scaled to their own lattices. They're at 0 K, with one defect in a small periodic cell. Each activation energy counts from the lowest state in its own cell, so a boundary that binds the mover can have a higher one than the crystal and still carry more. H, B, C, N and O were made to travel only as interstitials. This sort missed its lab check, of activation energies in metals. Differences between guests in one metal were off by 0.41 eV, or 148% of their measured size. Differences between metals' self-diffusion were off by 0.50 eV, or 54% of their measured size. Most guests' measurements are of the triple product, which includes segregation, and were compared with the route's top over the guest in the perfect crystal. The median of three of our higher-energy boundaries stood for a polycrystal. Each was taken in its easiest direction, though a real polycrystal needs the harder ones too."], "members": [{"member": "Cu (fcc)", "r²SCAN": -1.52, "PBEsol": -1.66, "RPBE": -1.37}, {"member": "Mo (bcc)", "r²SCAN": -2.9, "PBEsol": -3.03, "RPBE": -2.79}, {"member": "Rh (fcc)", "r²SCAN": -2.41, "PBEsol": -2.66, "RPBE": -2.25}, {"member": "Ir (fcc)", "r²SCAN": -2.72, "PBEsol": -2.98, "RPBE": -2.53}], "agreement": {"margin": 0.05, "all methods": {"on_each_member's_sign": {"agree": 4, "disagree": 0}, "on_each_pair's_order": {"agree": 5, "disagree": 0, "too_close_to_tell": 1}}, "PBEsol against r²SCAN": {"on_each_member's_sign": {"agree": 4, "disagree": 0}, "on_each_pair's_order": {"agree": 5, "disagree": 0, "too_close_to_tell": 1}, "mean_difference": -0.195, "mean_absolute_difference_as_percent_of_the_mean_size": 8.2, "mean_absolute_difference_in_changes_between_members_as_percent_of_their_mean_size": 11.2}, "RPBE against r²SCAN": {"on_each_member's_sign": {"agree": 4, "disagree": 0}, "on_each_pair's_order": {"agree": 6, "disagree": 0}, "mean_difference": 0.153, "mean_absolute_difference_as_percent_of_the_mean_size": 6.4, "mean_absolute_difference_in_changes_between_members_as_percent_of_their_mean_size": 5.6}}}]}